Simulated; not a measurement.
{"property": "nucleation of a metal on a surface: a small cluster, flat against heaped", "metal": "Ta", "atoms": 5, "substrate": "bare GaN(10-10)", "series": ["Ta clusters on bare GaN(10-10), by the number of atoms", "Clusters of 5 atoms on bare GaN(10-10), by the metal", "Clusters of 5 Ta atoms, by the substrate"], "slab": "The slab was cut from the bulk crystal, with 4 bilayers and a bare, relaxed back. The lowest 2 are held. Its cell has 96 atoms.", "method": "Plane-wave PAW DFT, with a dipole correction, a 2×2 k-mesh and 0.03 eV of Gaussian smearing, from which the energies are extrapolated to none. r²SCAN+rVV10 (cutoff 510 eV) chose the structures. PBEsol (510 eV) and rev-vdW-DF2 (510 eV) relaxed those again wherever they give a value, with no wider search. All are on r²SCAN+rVV10's lattice. In the DFT code each final energy had a search for lower electronic states with collinear spins, which doesn't try every magnetic order. There is no spin–orbit, zero-point or thermal term, and no vibrations were calculated. The free atom is in each method's lowest state, which needn't be the real atom's.", "search": "The learned potentials PET-MAD-S v1.6.0 and PET-OMat-S v1.0.0 (with D3) and a third one relaxed 510 random, grown and altered starts, and any that split or came within 4.3 Å of its periodic image was dropped. r²SCAN+rVV10 at 450 eV on a 1×1 k-mesh shifted off Γ began to relax 24 of their low structures, and went on with 5, of which 4 had the full settings. A potential also chose some of the relaxations' steps, but every structure here ends on DFT's own forces (at most 0.06 eV/Å, or 0.08 in the other relaxed methods).", "definitions": "A cluster is heaped if an atom sits on top of others, or stands over 1.2 Å above one and clearly further from the slab, so an upright one counts. Any other is called flat, and can be tilted, puckered or even three-dimensional. Either may be a saddle. One under which a bond of the slab has parted counts apart, as reacted. Reactions, alloying and defects weren't searched for. But for their difference, the energies are of the lower of flat and heaped, and a positive binding is a gain.", "known_errors": "This method missed our own marks against measurements. In r²SCAN+rVV10, dimers' binding on metals had a median error of 47% (0.09 eV; always guessing the measured median gives 34%), too strong in 6 of 14, with the right sign in 10 of 11 changes over 0.1 eV. Lone atoms' binding, nearly all on metals, had a median error of 26% (0.53 eV; always guessing the measured median gives 15%), too strong in 21 of 26, with the right sign in 48 of 62 changes over 0.1 eV. Whether the flat cluster of six is the lower gave the observed wetting in 50 of 59 pairs, and wrongly said 'wets' in 9 and 'does not wet' in 0, while guessing that metals alone are wetted gets 50. No nitride, silica or passivated face was among these. A search of twice the effort from another seed, on 25 random pairs of this sort, ended over 0.1 eV lower for 8 of 129 structures and as much higher for 1 (by at most 1.2 eV, or 11% of that one's binding against free atoms). It found 6 forms that the first hadn't, and missed 3. With a denser mesh (and a metal one layer thicker) or a wider sheet, the binding per atom of 12 clusters of four against free atoms moved by at most 0.09 eV (2%). Heaped less flat moved by at most 0.11 eV (10% of its mean size), but for one case whose new search missed the lowest heap, by 2.0 eV.", "doubts": ["Some of these results are doubtful; see the notes after them."], "energies_eV": {"heaped less flat, for the whole cluster (positive if flat is lower)": {"r²SCAN+rVV10": 0.72, "PBEsol": 0.51, "rev-vdW-DF2": 0.55}, "binding per atom, against lone adatoms": {"r²SCAN+rVV10": 0.39, "PBEsol": 0.5, "rev-vdW-DF2": 0.29}, "binding of the last atom, against a lone adatom": {"r²SCAN+rVV10": 0.46, "PBEsol": 0.65, "rev-vdW-DF2": 0.42}, "energy per atom over the bulk metal": {"r²SCAN+rVV10": 1.8, "PBEsol": 1.9, "rev-vdW-DF2": 1.69}, "binding per atom, against free atoms": {"r²SCAN+rVV10": 6.51, "PBEsol": 7.04, "rev-vdW-DF2": 6.57}, "binding against two clusters, of 3 and 2 atoms": {"r²SCAN+rVV10": 2.25, "PBEsol": 2.42, "rev-vdW-DF2": 2.27}}, "agreement_on_the_sign": {"heaped less flat, for the whole cluster (positive if flat is lower)": "all 3 methods agree", "binding per atom, against lone adatoms": "all 3 methods agree"}, "reacted_over_the_lowest_intact_in_r²SCAN+rVV10_eV": -1.82, "structures_in_r²SCAN+rVV10": {"surface_cell_ang": [[10.85, 0.0], [-4.94, 9.09]], "flat": {"shape": "planar", "raised_atoms": 0, "distances_between_neighbours_ang": [2.51, 2.53, 2.8, 2.8, 2.81, 2.81], "each_atom's_nearest_in_the_slab_ang": ["N 1.93", "Ga 2.75, Ga 2.75", "N 1.92", "N 1.93", "N 1.92"], "heights_over_the_clean_slab's_highest_atom_but_H_ang": [1.84, 2.45, 1.79, 1.84, 1.79], "largest_move_of_a_slab_atom_but_H_ang": 0.67, "bader_charge_e": 2.81, "atoms'_Hirshfeld_moments_muB": [-0.3, -0.5, -0.3, -0.3, -0.3], "moment_of_the_cell_muB": -2.0, "work_function_eV": 3.49, "binding_within_the_cluster_lifted_off_and_frozen_eV": 15.47, "binding_of_that_frozen_cluster_to_the_slab_eV": 17.06, "distance_to_its_periodic_image_ang": 5.5, "atoms_from_its_middle_ang": ["Ta 2.26 -1.54 -0.10", "Ta -0.01 0.01 0.51", "Ta -0.04 2.73 -0.15", "Ta 0.06 -2.73 -0.10", "Ta -2.27 1.52 -0.15"], "nearest_slab_atoms_ang": ["N -2.48 1.25 -2.04", "N 0.30 2.76 -2.04", "N -0.03 -3.20 -1.97", "N 2.70 -1.72 -1.97", "Ga -1.40 -0.54 -1.80", "Ga 1.22 0.88 -1.80", "Ga 1.01 -5.10 -1.60", "Ga 3.73 -3.62 -1.60", "Ga -1.43 2.63 -2.92", "Ga 1.05 -1.93 -2.95", "Ga -1.77 -3.49 -2.79", "Ga 3.89 -0.41 -2.79", "Ga -4.26 1.08 -2.80", "Ga 1.42 4.16 -2.80"]}, "heaped": {"shape": "three-dimensional", "raised_atoms": 1, "distances_between_neighbours_ang": [2.45, 2.5, 2.73, 2.73, 2.81, 2.81, 3.21], "each_atom's_nearest_in_the_slab_ang": ["N 2.01", "Ga 2.74, Ga 2.74", "N 1.89, N 1.89", "N 2.01", "Ga 4.50"], "heights_over_the_clean_slab's_highest_atom_but_H_ang": [1.83, 2.35, 1.31, 1.83, 4.13], "largest_move_of_a_slab_atom_but_H_ang": 0.8, "bader_charge_e": 2.97, "atoms'_Hirshfeld_moments_muB": [0.2, -0.3, -0.3, 0.2, 1.1], "moment_of_the_cell_muB": 1.0, "highest_filled_and_lowest_empty_level_on_the_mesh_from_the_vacuum_eV": [-3.86, -3.21], "binding_within_the_cluster_lifted_off_and_frozen_eV": 16.34, "binding_of_that_frozen_cluster_to_the_slab_eV": 15.46, "distance_to_its_periodic_image_ang": 5.0, "atoms_from_its_middle_ang": ["Ta 0.27 2.13 -0.46", "Ta 0.34 -0.63 0.06", "Ta 1.79 -3.30 -0.98", "Ta -1.93 0.94 -0.46", "Ta -0.47 0.86 1.84"], "nearest_slab_atoms_ang": ["N 0.37 -3.70 -2.17", "N 2.90 -2.33 -2.17", "N -2.20 0.68 -2.43", "N 0.62 2.21 -2.43", "Ga 1.32 -2.43 -3.40", "Ga -1.18 -1.04 -2.18", "Ga 1.51 0.42 -2.18", "Ga 1.45 -5.90 -1.96", "Ga 4.15 -4.43 -1.96", "Ga -1.08 1.99 -3.32", "N 2.95 -5.43 -3.22", "N 0.42 -0.78 -3.31"]}, "reacted": {"shape": "three-dimensional", "distances_between_neighbours_ang": [2.51, 2.73, 2.75, 2.83, 3.16, 3.39], "each_atom's_nearest_in_the_slab_ang": ["N 1.89, N 1.95, N 2.03", "N 1.87", "N 1.85", "N 1.95", "Ga 2.71, Ga 2.93"], "heights_over_the_clean_slab's_highest_atom_but_H_ang": [0.01, 1.71, 1.79, 1.83, 2.45], "slab_bonds_parted": {"Ga–Ga": 6, "Ga–N": 4}, "largest_move_of_a_slab_atom_but_H_ang": 3.19, "bader_charge_e": 4.38, "atoms'_Hirshfeld_moments_muB": [0.0, 0.3, 1.0, 0.2, -0.4], "moment_of_the_cell_muB": 1.0, "highest_filled_and_lowest_empty_level_on_the_mesh_from_the_vacuum_eV": [-4.09, -3.67], "distance_to_its_periodic_image_ang": 4.3, "atoms_from_its_middle_ang": ["Ta -2.70 0.85 -1.55", "Ta 1.11 -0.21 0.16", "Ta 4.25 0.16 0.23", "Ta -1.24 -1.61 0.27", "Ta -1.42 0.82 0.89"], "nearest_slab_atoms_ang": ["N 4.27 1.14 -1.34", "N 1.41 -0.38 -1.69", "N -3.66 2.47 -1.63", "N -1.30 -1.86 -1.66", "N -1.09 1.07 -2.63", "N -3.87 -0.55 -2.46", "Ga 5.62 -1.47 -1.29", "Ga -3.92 -0.25 0.95", "Ga -0.24 -3.68 -1.30", "Ga 2.61 -2.19 -1.26", "Ga -0.05 2.29 -1.24", "Ga -0.21 -0.62 -2.64", "Ga -2.57 3.90 -2.35", "Ga 2.65 0.93 -2.43", "Ga -4.22 0.09 -4.28", "Ga -5.42 2.38 -2.35", "Ga -1.43 1.68 -4.40", "Ga -2.94 -2.25 -2.57"]}}, "lone_adatom": {"binding_against_the_free_atom_eV": {"r²SCAN+rVV10": 6.12, "PBEsol": 6.54, "rev-vdW-DF2": 6.28}, "in_r²SCAN+rVV10": {"each_atom's_nearest_in_the_slab_ang": ["N 1.92, N 1.92"], "heights_over_the_clean_slab's_highest_atom_but_H_ang": [1.23], "largest_move_of_a_slab_atom_but_H_ang": 0.78, "bader_charge_e": 1.57, "atoms'_Hirshfeld_moments_muB": [0.9], "moment_of_the_cell_muB": 1.0, "highest_filled_and_lowest_empty_level_on_the_mesh_from_the_vacuum_eV": [-4.69, -3.67]}}, "free_atom's_unpaired_electrons": {"r²SCAN+rVV10": 3.0, "PBEsol": 3.0, "rev-vdW-DF2": 3.0, "HSE06+D3(BJ)": 3.0}, "bulk_metal_cohesive_energy_eV": {"r²SCAN+rVV10": 8.3, "PBEsol": 8.93, "rev-vdW-DF2": 8.26}, "clean_slab_in_r²SCAN+rVV10": {"band_edges_from_the_vacuum_on_a_2x2_mesh_through_Gamma_eV": [-5.87, -3.91]}, "other_runs": "Those of the lone adatom, the clean slab and the other references are in this pair's record of two atoms, and each smaller cluster's in its own.", "notes_on_the_results": {"doubts": ["The lone adatom is only metastable. A separate search found one that stretches or opens a bond of the surface, and is more strongly bound by 1.36 eV in PBEsol (17% of its binding) and 1.48 eV in r²SCAN+rVV10 (20% of its binding).", "With 5 Ta a learned potential gave a lower structure that came too near its periodic image, such as an endless chain, so a larger cell may hold a lower and longer shape.", "With 2, 3, 4 and 5 Ta a reacted structure lies lower in r²SCAN+rVV10, so the intact ones that the energies use are only metastable."]}, "run_times": ["relaxations with a learned potential, and not DFT, 5 runs (101 atoms): 1 to 24 s each on one shared H100.", "search for a cluster's structures on the learned potential PET-MAD-S v1.6.0 (101 atoms): 525 s on 8 vCPUs (AMD EPYC).", "search for a cluster's structures on the learned potential PET-OMat-S v1.0.0 (101 atoms): 447 s on 8 vCPUs (AMD EPYC).", "r²SCAN+rVV10 points of a first look at a cluster, in the DFT code, 10 runs (101 atoms): 186 to 836 s each on 8 vCPUs (AMD EPYC, AMD EPYC 9755, Intel Xeon).", "r²SCAN+rVV10 points of a first look at a cluster (first steps chosen on PET-MAD-S v1.6.0, corrected to them), in the DFT code, 6 runs (101 atoms): 257 to 588 s each on 8 vCPUs (AMD EPYC, Intel Xeon).", "r²SCAN+rVV10 points of a first look at a cluster (first steps chosen on PET-OMat-S v1.0.0, corrected to them), in the DFT code, 8 runs (101 atoms): 226 to 769 s each on 8 vCPUs (AMD EPYC, Intel Xeon).", "r²SCAN+rVV10 points that relax a cluster (first steps chosen on PET-MAD-S v1.6.0, corrected to them), in the DFT code, 3 runs (101 atoms): 93 to 210 s each on 8 vCPUs (AMD EPYC, AMD EPYC 9755).", "r²SCAN+rVV10 points that relax a cluster (first steps chosen on PET-OMat-S v1.0.0, corrected to them), in the DFT code, 2 runs (101 atoms): 590 to 1,090 s each on 8 vCPUs (AMD EPYC 9755, Intel Xeon).", "r²SCAN+rVV10 points that relax a cluster, with the search for lower states (first steps chosen on PET-MAD-S v1.6.0, corrected to them), in the DFT code, 3 runs (101 atoms): 359 to 2,815 s each on 16 vCPUs (AMD EPYC, Intel Xeon).", "r²SCAN+rVV10 points that relax a cluster, with the search for lower states (first steps chosen on PET-OMat-S v1.0.0, corrected to them), in the DFT code (101 atoms): 1,381 s on 16 vCPUs (AMD EPYC).", "PBEsol points that relax a cluster, with the search for lower states (first steps chosen on PET-MAD-S v1.6.0, corrected to them), in the DFT code, 2 runs (101 atoms): 496 to 519 s each on 16 vCPUs (AMD EPYC 9755, Intel Xeon 6975P-C).", "rev-vdW-DF2 points that relax a cluster, with the search for lower states (first steps chosen on PET-MAD-S v1.6.0, corrected to them), in the DFT code, 2 runs (101 atoms): 251 to 760 s each on 16 vCPUs (AMD EPYC, Intel Xeon).", "r²SCAN+rVV10 single points of a cluster lifted off its slab, with the search for lower states, in the DFT code, 2 runs (5 atoms): 1,289 to 1,312 s each on 8 vCPUs (Intel Xeon)."]}